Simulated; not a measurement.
{"reaction": "Ir(C2H4)Cp + CH3CH2I → Ir(C2H4)(C2H5)CpI", "what": "Oxidative addition in the gas: the metal inserts into the C–I bond of CH3CH2I.", "abbreviations": {"Cp": "cyclopentadienyl, C5H5"}, "about": "One reaction of two uncharged molecules in the gas. The first is a precursor for atomic layer or chemical vapour deposition, a fragment of one or the product of its earlier exchanges, and the other a co-reactant, etchant, by-product or radical that it may meet. Such reactions run where doses overlap, and are only analogues of those on a surface. The reaction was listed by rule, so the same pair may react faster in another way, and its molecules may never have been made. Each is taken as a monomer, though some, such as BH3 and many of Al's, dimerise. Formulas show which atoms are joined, and no multiple bonds.", "method": {"program": "PySCF 2.15.1, in Gaussian basis sets with density fitting. Elements beyond Kr have scalar-relativistic core potentials, and lighter ones no relativity.", "search": "The learned potential OrbMol-v2 searched each molecule's shapes, conformers and spins. It sought the path from random guesses with the bonds half made, and by drawing the free molecules together, and followed each saddle down on both sides. Isomers of one complex are taken to interconvert freely.", "structures": "The lowest few forms of each molecule and the lowest path's saddles were relaxed in ωB97X-D3(BJ), in def2-TZVP with def2-SVP on C and H. So were that path's intermediates, and the reactants' complex and the deepest one where the potential binds them by over 34 kJ/mol, in one whole spin. That functional also gave the harmonic vibrations (by finite differences), the dipoles, the Mayer bond orders and the Hirshfeld charges, whose free atoms are spherical, spin-restricted Hartree–Fock ones.", "energies": "Single points on those structures in def2-TZVPD, with no counterpoise correction. ωB97M-V is the main method, and each molecule has the spin that is lowest in it. Open shells are unrestricted, and so is a singlet saddle, pair's complex or molecule with a partly filled d shell, where ωB97X-D3(BJ) finds that lower. Those states were tested for stability only in that functional, from which the others start. The d⁰ molecules of Cr, Ru and Os were tested too, unless a doubt says otherwise, but are taken as open shells only where all four functionals prefer that by 8 kJ/mol or more, since exact exchange favours it. Other singlet molecules are restricted and untested. r²SCAN has no exact exchange, and usually puts barriers too low. Spin–orbit coupling is left out, but for the levels of free O, OH and halogen atoms, which are from separate first-order PBE0 runs in our DFT code.", "thermal_terms": "Ideal gases at 1 bar, of rigid rotors with unscaled harmonic vibrations, each in one conformer. The entropy of modes under about 100 cm⁻¹ is damped by Grimme's formula. All the methods share these terms.", "rates": "Transition-state theory from the free reactants over each saddle, with Eckart's tunnelling. That is in series with their meeting, as hard spheres 5 Å across, and with the products' parting, by detailed balance with such a meeting (or for a single product, with its falling apart at kT/h). They're forward rates, in the limit of high pressure, with any complex in a steady state. An error of 10 kJ/mol changes one eightfold at 300 °C. The shared entropies' error can be tenfold too, and isn't in the spread."}, "known_errors": ["Against measurements on small molecules, ωB97M-V missed three of our five marks. Its reaction enthalpies are off by 7 kJ/mol on average (8%) in 27 cases with no transition metal, which passed, and by 20 (24%) in 14 with one, which missed. Its 16 rates of abstraction are off threefold on average, which passed. Its 12 other rates are off twentyfold, and their changes between like cases by 106%, which missed. The worst are its only two of transition metals: Ti(NMe2)4 with NH3 is ten million times too slow, for no known reason, and Fe(CO)4 with H2, which changes spin, 20,000 times too fast. Its 20 activation energies are off by 7 kJ/mol (42%), which missed. In that order CCSD(T), which lacks that Ti case, is off by 6%, 16%, elevenfold, eightfold and 21%. Four more cases have no calculated rate. Nearly all the rates are of silanes and germanes, and none is of Mo, W, Ru, Rh or Ir, nor of an exchange between centres, a silylation, an addition to an oxo or a transfer of O.", "In 47 random cases with a rate, most of them small, a separate search from other random starts gave one over ten times higher in 1 (2%), by 300,000 times, and over ten times lower in 2.", "DFT refines only the potential's lowest saddle for a stage, unless that fails. "], "molecules": {"Ir(C2H4)Cp": {"spin": "singlet", "charges_e": ["Ir +0.16"], "dipole_D": 1.53, "symmetry_number": 1}, "CH3CH2I": {"spin": "singlet", "reacting_bonds": ["C–I 2.13 Å, order 1.03"], "charges_e": ["C -0.08"], "dipole_D": 1.91, "symmetry_number": 1}, "Ir(C2H4)(C2H5)CpI": {"spin": "singlet", "reacting_bonds": ["Ir–C 2.13 Å, order 0.86", "Ir–I 2.62 Å, order 0.84"], "charges_e": ["Ir +0.22"], "dipole_D": 5.68, "symmetry_number": 1}}, "the_parted_bond_in_the_product": "C–I 3.20 Å, order 0.02", "reaction_enthalpy_at_298_K_kJ_mol": {"ωB97M-V": -203.3, "PW6B95-D3(BJ)": -196.0, "PBE0-D3(BJ)": -200.4, "r²SCAN-D4": -203.1, "range": "7.3 kJ/mol, 4% of their mean size", "signs": "agree"}, "of_which_zero_point_kJ_mol": 12.3, "reaction_entropy_at_298_K_J_mol_K": -193.4, "ωB97M-V_reaction_free_energy_at_1_bar_kJ_mol": {"100 °C": -130.8, "200 °C": -111.2, "300 °C": -91.7, "400 °C": -72.3}, "paths": [{"whole_spin": "singlet", "tries": 208, "path": "The lowest found. A lower one may exist.", "stages": [{"saddle_between": "the reactants' complex and the product, by descents in DFT", "imaginary_mode_cm-1": "448i", "enthalpy_over_the_free_reactants_at_298_K_kJ_mol": {"ωB97M-V": 13.4, "PW6B95-D3(BJ)": 4.3, "PBE0-D3(BJ)": 1.2, "r²SCAN-D4": -5.2, "range": "18.6 kJ/mol, of values near zero", "signs": "differ"}, "of_which_zero_point_kJ_mol": 3.5, "entropy_at_298_K_J_mol_K": -184.5, "parting": ["C–I 2.41 Å, order 0.70"], "forming": ["Ir–C 2.73 Å, order 0.23", "Ir–I 2.67 Å, order 0.51"], "charge_on_the_first_reactants_atoms_e": -0.09, "structure_Å": "Ir 0.00 0.00 0.00; C -0.13 0.66 -1.98; H -0.62 -0.03 -2.68; H 0.81 1.08 -2.37; C -0.96 1.47 -1.12; H -2.05 1.38 -1.20; H -0.62 2.49 -0.87; C 1.52 -1.09 1.33; H 1.73 -2.15 1.31; C 2.15 -0.10 0.54; H 2.96 -0.25 -0.18; C 1.54 1.18 0.87; H 1.84 2.15 0.47; C 0.60 0.96 1.95; H 0.01 1.72 2.45; C 0.54 -0.43 2.17; H -0.12 -0.94 2.87; C -0.29 -3.75 -0.57; H -1.26 -4.27 -0.55; H 0.07 -3.66 0.46; H 0.43 -4.37 -1.13; C -0.39 -2.40 -1.24; H -0.93 -2.39 -2.19; H 0.58 -1.93 -1.38; I -2.26 -1.41 -0.10"}], "lowest_complexes_found": [{"what": "the reactants' complex", "enthalpy_over_the_free_reactants_at_298_K_kJ_mol": {"ωB97M-V": -103.7, "PW6B95-D3(BJ)": -100.8, "PBE0-D3(BJ)": -108.6, "r²SCAN-D4": -103.2, "range": "7.8 kJ/mol, 7% of their mean size", "signs": "agree"}, "entropy_at_298_K_J_mol_K": -177.5, "parting": ["C–I 2.14 Å, order 0.97"], "forming": ["Ir–C 3.75 Å, order 0.00", "Ir–I 2.56 Å, order 0.63"], "charge_on_the_first_reactants_atoms_e": -0.21}]}], "rates": {"°C": [100, 200, 300, 400], "log10_rate_constant_cm3_per_molecule_and_s": {"ωB97M-V": [-17.9, -17.4, -17.0, -16.7], "PW6B95-D3(BJ)": [-16.7, -16.4, -16.2, -16.0], "PBE0-D3(BJ)": [-16.3, -16.1, -15.9, -15.8], "r²SCAN-D4": [-15.4, -15.4, -15.3, -15.3], "range": [2.5, 2.0, 1.7, 1.4]}, "ωB97M-V_log10_chance_per_collision": [-8.3, -7.8, -7.4, -7.2], "ωB97M-V_limited_at_300_°C_by": "a saddle", "ωB97M-V_tunnelling_factor_at_the_highest_saddle": [1.1, 1.1, 1.1, 1.0]}, "doubts": ["A single product has to lose its energy in collisions, so at a reactor's low pressure the rate can be far lower, or the product may fall apart in another way.", "Only side-on paths were sought, and none by attack on the carbon's back or by radicals."], "run_times": ["search over shapes, conformers and spins, with the learned potential OrbMol-v2, 2 runs (8 to 17 atoms): 19 to 107 s each on 4 vCPUs (AMD EPYC).", "ωB97X-D3(BJ) relaxations and vibrations, and single points in four functionals, in PySCF, 2 runs (17 to 25 atoms): 1,036 to 7,001 s each on 8 vCPUs (AMD EPYC).", "ωB97X-D3(BJ) relaxations and vibrations, and single points in four functionals, in PySCF (8 atoms): 100 s on 4 vCPUs (AMD EPYC).", "search over shapes, conformers and spins, with the learned potential OrbMol-v2 (25 atoms): 194 s on 16 vCPUs (AMD EPYC).", "search for a reaction's path, with the learned potential OrbMol-v2, 2 runs (25 atoms): 831 to 1,029 s each on 16 vCPUs (AMD EPYC).", "ωB97X-D3(BJ) saddle search and vibrations, and single points in four functionals, in PySCF (25 atoms): 6,867 s on 8 vCPUs (AMD EPYC).", "ωB97X-D3(BJ) relaxation of a complex, its vibrations, and single points in four functionals, in PySCF (25 atoms): 4,166 s on 8 vCPUs (Intel Xeon)."]}